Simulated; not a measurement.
{"material": "Ti2PbC", "structure_type": "space group P6_3/mmc", "space_group": "P6_3/mmc (194)", "method": "Plane-wave PAW DFT, on a perfect, fully ordered crystal. r²SCAN, PBEsol and RPBE each relaxed it at 0 K within its space group, and searched its primitive cell for a lower electronic or magnetic state. Each keeps its own lattice. The main method is r²SCAN, whose lattice and moments any further method takes, with no such search. Spin–orbit coupling is left out unless it's named. The values are thermal means at 295 K over the interpolated bands' Fermi surface, of both spins. ρλ is the resistivity times the mean free path if every state has the same path, and at equal specularity and reflection a lower one usually means that walls and grain boundaries cost less. Its mean is that of the mean conductivity. The ballistic conductance is per area of the named plane. Sheets are counted in the double-zone scheme where the space group sticks bands together. These values have no lab check of their own.", "conventional_cell_by_method": {"r²SCAN": {"a_A": 3.2154, "c_A": 13.9175}, "PBEsol": {"a_A": 3.1872, "c_A": 13.8278}, "RPBE": {"a_A": 3.2508, "c_A": 14.1702}}, "primitive_cell_in_r²SCAN": {"vectors_A": [[3.2154, 0.0, 0.0], [-1.6077, 2.7846, 0.0], [0.0, 0.0, 13.9175]], "fractional_sites": [["Ti", 0.3333, 0.6667, 0.5775], ["Ti", 0.6667, 0.3333, 0.0775], ["Ti", 0.6667, 0.3333, 0.4225], ["Ti", 0.3333, 0.6667, 0.9225], ["Pb", 0.3333, 0.6667, 0.25], ["Pb", 0.6667, 0.3333, 0.75], ["C", 0.0, 0.0, 0.0], ["C", 0.0, 0.0, 0.5]]}, "by_method": {"r²SCAN": {"rho_lambda_1e-16_ohm_m2": {"along a": 9.6, "along c": 35.2, "mean": 12.7}, "ballistic_conductance_1e15_S_m2": {"(0001)": 0.284, "(10-10)": 0.694, "(11-20)": 0.69, "(10-11)": 0.688, "mean over all planes": 0.592}, "area_of_both_spins_per_A2": 24.1, "mean_speed_1e5_m_s": 5.19, "states_per_eV_and_atom": 0.523}, "PBEsol": {"rho_lambda_1e-16_ohm_m2": {"along a": 9.77, "along c": 32.3, "mean": 12.7}, "ballistic_conductance_1e15_S_m2": {"(0001)": 0.299, "(10-10)": 0.683, "(11-20)": 0.682, "(10-11)": 0.678, "mean over all planes": 0.589}, "area_of_both_spins_per_A2": 24.0, "mean_speed_1e5_m_s": 4.98, "states_per_eV_and_atom": 0.532}, "RPBE": {"rho_lambda_1e-16_ohm_m2": {"along a": 9.7, "along c": 40.2, "mean": 13.0}, "ballistic_conductance_1e15_S_m2": {"(0001)": 0.265, "(10-10)": 0.683, "(11-20)": 0.682, "(10-11)": 0.676, "mean over all planes": 0.577}, "area_of_both_spins_per_A2": 23.5, "mean_speed_1e5_m_s": 4.8, "states_per_eV_and_atom": 0.598}, "r²SCAN with spin–orbit coupling": {"rho_lambda_1e-16_ohm_m2": {"along a": 9.8, "along c": 53.0, "mean": 13.5}, "ballistic_conductance_1e15_S_m2": {"(0001)": 0.209, "(10-10)": 0.672, "(11-20)": 0.669, "(10-11)": 0.663, "mean over all planes": 0.558}, "area_of_both_spins_per_A2": 22.7, "mean_speed_1e5_m_s": 4.91, "states_per_eV_and_atom": 0.523}, "LAK": {"rho_lambda_1e-16_ohm_m2": {"along a": 9.42, "along c": 36.6, "mean": 12.5}, "ballistic_conductance_1e15_S_m2": {"(0001)": 0.278, "(10-10)": 0.706, "(11-20)": 0.702, "(10-11)": 0.7, "mean over all planes": 0.599}, "area_of_both_spins_per_A2": 24.4, "mean_speed_1e5_m_s": 5.32, "states_per_eV_and_atom": 0.512}, "TASK": {"rho_lambda_1e-16_ohm_m2": {"along a": 9.58, "along c": 37.1, "mean": 12.7}, "ballistic_conductance_1e15_S_m2": {"(0001)": 0.276, "(10-10)": 0.694, "(11-20)": 0.692, "(10-11)": 0.687, "mean over all planes": 0.59}, "area_of_both_spins_per_A2": 24.0, "mean_speed_1e5_m_s": 5.49, "states_per_eV_and_atom": 0.502}, "HSE06": {"rho_lambda_1e-16_ohm_m2": {"along a": 9.52, "along c": 36.2, "mean": 12.6}, "ballistic_conductance_1e15_S_m2": {"(0001)": 0.279, "(10-10)": 0.698, "(11-20)": 0.695, "(10-11)": 0.692, "mean over all planes": 0.594}, "area_of_both_spins_per_A2": 24.2, "mean_speed_1e5_m_s": 6.36, "states_per_eV_and_atom": 0.421}}, "mean_rho_lambda": {"range_across_methods_as_percent_of_their_mean": 7.3, "over_copper's_in_the_same_functional": {"r²SCAN": 1.93, "PBEsol": 1.95, "RPBE": 1.88, "r²SCAN with spin–orbit coupling": 2.04, "LAK": 1.9, "TASK": 1.94, "HSE06": 1.92}}, "sheets_in_r²SCAN_at_0_K_with_at_least_1_percent_of_the_area": [{"copies": 2, "form": "open", "percent_of_the_area": 61.0, "mean_speed_1e5_m_s": 5.55}, {"copies": 1, "form": "open", "percent_of_the_area": 24.0, "mean_speed_1e5_m_s": 5.02}, {"copies": 1, "form": "open", "percent_of_the_area": 9.1, "mean_speed_1e5_m_s": 2.43}, {"copies": 6, "form": "closed, around electrons", "percent_of_the_area": 5.8, "mean_speed_1e5_m_s": 5.95}], "percent_of_the_projected_states_within_0.1_eV_of_the_Fermi_level_in_r²SCAN": {"Ti s": 1, "Ti p": 1, "Ti d": 81, "Pb s": 2, "Pb p": 12, "Pb d": 1, "C p": 2}, "run_times": ["r²SCAN relaxation of the crystal, with a search for lower electronic states, in the DFT code (8 atoms): 44 s on 32 vCPUs (AMD EPYC).", "PBEsol relaxation of the crystal, with a search for lower electronic states, in the DFT code (8 atoms): 62 s on 32 vCPUs (AMD EPYC 9755).", "RPBE relaxation of the crystal, with a search for lower electronic states, in the DFT code (8 atoms): 34 s on 32 vCPUs (AMD EPYC).", "r²SCAN Fermi surface, in the DFT code (8 atoms): 25 s on 16 vCPUs (Intel Xeon 6975P-C).", "PBEsol Fermi surface, in the DFT code (8 atoms): 7 s on 16 vCPUs (AMD EPYC).", "RPBE Fermi surface, in the DFT code (8 atoms): 11 s on 16 vCPUs (AMD EPYC).", "r²SCAN with spin–orbit coupling Fermi surface, in the DFT code (8 atoms): 50 s on 16 vCPUs (Intel Xeon 6975P-C).", "LAK Fermi surface, in the DFT code (8 atoms): 15 s on 16 vCPUs (AMD EPYC).", "TASK Fermi surface, in the DFT code (8 atoms): 17 s on 16 vCPUs (AMD EPYC 9755).", "HSE06 Fermi surface, in the DFT code (8 atoms): 35 s on 16 vCPUs (AMD EPYC)."]}